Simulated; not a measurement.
{"reaction": "MoO2Br2 + CH3OH → MoO(CH3O)(OH)Br2", "what": "Addition in the gas: the H–CH3O bond of CH3OH adds across Mo=O, with CH3O going to Mo.", "about": "One reaction of two uncharged molecules in the gas. The first is a precursor for atomic layer or chemical vapour deposition, a fragment of one or the product of its earlier exchanges, and the other a co-reactant, etchant, by-product or radical that it may meet. Such reactions run where doses overlap, and are only analogues of those on a surface. The reaction was listed by rule, so the same pair may react faster in another way, and its molecules may never have been made. Each is taken as a monomer, though some, such as BH3 and many of Al's, dimerise. Formulas show which atoms are joined, and no multiple bonds.", "method": {"program": "PySCF 2.15.1, in Gaussian basis sets with density fitting. Elements beyond Kr have scalar-relativistic core potentials, and lighter ones no relativity.", "search": "The learned potential OrbMol-v2 searched each molecule's shapes, conformers and spins. It sought the path from random guesses with the bonds half made, and by drawing the free molecules together, and followed each saddle down on both sides. Isomers of one complex are taken to interconvert freely.", "structures": "The lowest few forms of each molecule and the lowest path's saddles were relaxed in ωB97X-D3(BJ), in def2-TZVP with def2-SVP on C and H. So were that path's intermediates, and the reactants' complex and the deepest one where the potential binds them by over 34 kJ/mol, in one whole spin. That functional also gave the harmonic vibrations (by finite differences), the dipoles, the Mayer bond orders and the Hirshfeld charges, whose free atoms are spherical, spin-restricted Hartree–Fock ones.", "energies": "Single points on those structures in def2-TZVPD, with no counterpoise correction. ωB97M-V is the main method, and each molecule has the spin that is lowest in it. Open shells are unrestricted, and so is a singlet saddle, pair's complex or molecule with a partly filled d shell, where ωB97X-D3(BJ) finds that lower. Those states were tested for stability only in that functional, from which the others start. The d⁰ molecules of Cr, Ru and Os were tested too, unless a doubt says otherwise, but are taken as open shells only where all four functionals prefer that by 8 kJ/mol or more, since exact exchange favours it. Other singlet molecules are restricted and untested. r²SCAN has no exact exchange, and usually puts barriers too low. Spin–orbit coupling is left out, but for the levels of free O, OH and halogen atoms, which are from separate first-order PBE0 runs in our DFT code.", "CCSD(T)": "On restricted Hartree–Fock orbitals with a frozen core, in def2-TZVPP, plus MP2's change on going to def2-QZVPP. It isn't extrapolated to a complete basis. Transition metals' outer s and p shells, and the d shells of Ga to Br and In to I, are correlated in these valence bases with no counterpoise correction, which overbinds their saddles and complexes (by up to 26 kJ/mol, or 39%, in a few tests in MP2).", "thermal_terms": "Ideal gases at 1 bar, of rigid rotors with unscaled harmonic vibrations, each in one conformer. The entropy of modes under about 100 cm⁻¹ is damped by Grimme's formula. All the methods share these terms.", "rates": "Transition-state theory from the free reactants over each saddle, with Eckart's tunnelling. That is in series with their meeting, as hard spheres 5 Å across, and with the products' parting, by detailed balance with such a meeting (or for a single product, with its falling apart at kT/h). They're forward rates, in the limit of high pressure, with any complex in a steady state. An error of 10 kJ/mol changes one eightfold at 300 °C. The shared entropies' error can be tenfold too, and isn't in the spread."}, "known_errors": ["Against measurements on small molecules, ωB97M-V missed three of our five marks. Its reaction enthalpies are off by 7 kJ/mol on average (8%) in 27 cases with no transition metal, which passed, and by 20 (24%) in 14 with one, which missed. Its 16 rates of abstraction are off threefold on average, which passed. Its 12 other rates are off twentyfold, and their changes between like cases by 106%, which missed. The worst are its only two of transition metals: Ti(NMe2)4 with NH3 is ten million times too slow, for no known reason, and Fe(CO)4 with H2, which changes spin, 20,000 times too fast. Its 20 activation energies are off by 7 kJ/mol (42%), which missed. In that order CCSD(T), which lacks that Ti case, is off by 6%, 16%, elevenfold, eightfold and 21%. Four more cases have no calculated rate. Nearly all the rates are of silanes and germanes, and none is of Mo, W, Ru, Rh or Ir, nor of an exchange between centres, a silylation, an addition to an oxo or a transfer of O.", "In 47 random cases with a rate, most of them small, a separate search from other random starts gave one over ten times higher in 1 (2%), by 300,000 times, and over ten times lower in 2.", "DFT refines only the potential's lowest saddle for a stage, unless that fails. "], "molecules": {"MoO2Br2": {"spin": "singlet", "charges_e": ["Mo +0.83"], "dipole_D": 1.25, "symmetry_number": 2}, "CH3OH": {"spin": "singlet", "reacting_bonds": ["H–O 0.96 Å, order 0.98"], "dipole_D": 1.78, "symmetry_number": 1}, "MoO(CH3O)(OH)Br2": {"spin": "singlet", "reacting_bonds": ["Mo–O 1.83 Å, order 1.10", "H–O 0.96 Å, order 0.94"], "charges_e": ["Mo +0.86"], "dipole_D": 2.74, "symmetry_number": 1}}, "the_parted_bond_in_the_product": "H–O 4.14 Å, order 0.00", "reaction_enthalpy_at_298_K_kJ_mol": {"ωB97M-V": -28.7, "PW6B95-D3(BJ)": -29.5, "PBE0-D3(BJ)": -32.8, "r²SCAN-D4": -42.7, "CCSD(T)": -16.4, "range": "26.3 kJ/mol, 88% of their mean size", "signs": "agree"}, "of_which_zero_point_kJ_mol": 3.9, "reaction_entropy_at_298_K_J_mol_K": -164.5, "ωB97M-V_reaction_free_energy_at_1_bar_kJ_mol": {"100 °C": 33.2, "200 °C": 50.0, "300 °C": 66.5, "400 °C": 82.8}, "paths": [{"whole_spin": "singlet", "tries": 192, "path": "The lowest found. A lower one may exist.", "stages": [{"saddle_between": "the reactants' complex and the product, by descents in DFT", "imaginary_mode_cm-1": "1368i", "enthalpy_over_the_free_reactants_at_298_K_kJ_mol": {"ωB97M-V": 68.9, "PW6B95-D3(BJ)": 64.3, "PBE0-D3(BJ)": 58.5, "r²SCAN-D4": 46.9, "CCSD(T)": 72.0, "range": "25.1 kJ/mol, 40% of their mean size", "signs": "agree"}, "of_which_zero_point_kJ_mol": -5.9, "entropy_at_298_K_J_mol_K": -166.2, "parting": ["H–O 1.26 Å, order 0.37"], "forming": ["Mo–O 2.09 Å, order 0.58", "H–O 1.17 Å, order 0.53"], "charge_on_the_first_reactants_atoms_e": -0.02, "structure_Å": "Mo 0.00 0.00 0.00; Br -1.63 1.57 -0.74; Br -1.08 -1.93 -1.04; O 1.46 1.02 0.01; O -0.31 -0.29 1.59; C 2.03 -2.14 -1.50; H 1.70 -3.05 -0.98; H 1.57 -2.12 -2.50; H 3.12 -2.15 -1.60; O 1.68 -0.99 -0.75; H 2.07 0.18 -0.53"}], "lowest_complexes_found": [{"what": "the reactants' complex", "enthalpy_over_the_free_reactants_at_298_K_kJ_mol": {"ωB97M-V": -47.0, "PW6B95-D3(BJ)": -40.8, "PBE0-D3(BJ)": -40.0, "r²SCAN-D4": -41.6, "range": "7.0 kJ/mol, 17% of their mean size", "signs": "agree"}, "entropy_at_298_K_J_mol_K": -151.9, "parting": ["H–O 0.97 Å, order 0.94"], "forming": ["Mo–O 2.40 Å, order 0.25", "H–O 3.23 Å, order 0.00"], "charge_on_the_first_reactants_atoms_e": -0.14}]}], "rates": {"°C": [100, 200, 300, 400], "log10_rate_constant_cm3_per_molecule_and_s": {"ωB97M-V": [-24.2, -22.3, -20.9, -19.9], "PW6B95-D3(BJ)": [-23.5, -21.8, -20.5, -19.6], "PBE0-D3(BJ)": [-22.7, -21.1, -20.0, -19.1], "r²SCAN-D4": [-21.1, -19.8, -18.9, -18.2], "CCSD(T)": [-24.6, -22.6, -21.2, -20.2], "range": [3.5, 2.8, 2.3, 2.0]}, "ωB97M-V_log10_chance_per_collision": [-14.8, -12.9, -11.6, -10.7], "ωB97M-V_limited_at_300_°C_by": "a saddle", "ωB97M-V_tunnelling_factor_at_the_highest_saddle": [4.2, 2.3, 1.7, 1.5]}, "doubts": ["A single product has to lose its energy in collisions, so at a reactor's low pressure the rate can be far lower, or the product may fall apart in another way."], "run_times": ["search over shapes, conformers and spins, with the learned potential OrbMol-v2, 3 runs (5 to 11 atoms): 12 to 73 s each on 4 vCPUs (AMD EPYC).", "ωB97X-D3(BJ) relaxations and vibrations, and single points in four functionals, in PySCF, 2 runs (5 to 11 atoms): 280 to 1,382 s each on 8 vCPUs (AMD EPYC).", "ωB97X-D3(BJ) relaxations and vibrations, and single points in four functionals, in PySCF (6 atoms): 31 s on 4 vCPUs (AMD EPYC).", "search for a reaction's path, with the learned potential OrbMol-v2, 2 runs (11 atoms): 212 to 277 s each on 16 vCPUs (AMD EPYC, Intel Xeon).", "ωB97X-D3(BJ) saddle search and vibrations, and single points in four functionals, in PySCF (11 atoms): 2,337 s on 8 vCPUs (AMD EPYC).", "ωB97X-D3(BJ) relaxation of a complex, its vibrations, and single points in four functionals, in PySCF (11 atoms): 760 s on 8 vCPUs (AMD EPYC).", "CCSD(T) in a triple-zeta basis, and MP2 in that and a quadruple-zeta one, in PySCF, 2 runs (11 atoms): 2,762 to 2,975 s each on 32 vCPUs (AMD EPYC).", "CCSD(T) in a triple-zeta basis, and MP2 in that and a quadruple-zeta one, in PySCF (5 atoms): 796 s on 8 vCPUs (AMD EPYC).", "CCSD(T) in a triple-zeta basis, and MP2 in that and a quadruple-zeta one, in PySCF (6 atoms): 21 s on 4 vCPUs (AMD EPYC)."]}